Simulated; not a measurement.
{"subject": "A substitution in water: the Si–O bond of Si(CH₃)₂(OH)–OH, attacked in water by H₃O⁺ (hydrolysis), with 3 further water molecules", "context": "The cluster is a free molecule that stands for one site of a low-k organosilicate, with no lattice to hold it. The etchant is met in acid baths. Clusters and etchants are crossed systematically, so this needn't be a workable etch, and one step's rate isn't a film's etch rate.", "cluster_smiles": "C[Si:1](C)(O)[OH:2]", "etchant_smiles": "[OH3+:3]", "numbered_atoms": "1 is the centre, 2 leaves it, and 3 or an atom like it attacks. Protons on N, O, S and halogens are free to move, so the names are of the starting forms.", "total_charge": 1, "method": {"search": "A learned potential (OrbMol-v2), with a correction for the solvent that we fitted to DFT, searched at random for the complexes, intermediates and saddles, with protons passing directly or by way of the other molecules. It kept only paths on which the named etchant breaks the named bond, though a water may bind the centre too, and which leave the cluster's other bonds whole. So an attack by another of the molecules, on another bond or on a capping group may be faster. Most of that search ran on a quicker network that we taught to copy the potential, which then refined the lowest. All structures are closed shells, so no path by way of radicals, or of the solid's own electrons and holes, was searched.", "structures_and_vibrations": "B3LYP-D4 in PySCF, in a C-PCM continuum of water with SMD's radii (but at least 2 Å for metals), then converged the lowest candidates, followed each saddle downhill to both its ends by relaxations in short steps, and gave the vibrations, by differences of its forces. Its basis is def2-SVP on H to F, and def2-TZVP on heavier atoms without the main groups' f functions, with diffuse functions on N, chalcogens and halogens. Every structure, vibration and energy here is from DFT or beyond. ", "energies": "Final energies are single points by PySCF, in the def2-TZVPD basis with density fitting, in SMD's continuum of water at 25 °C, with SMD18's radii for Br and I and at least 2 Å for each metal. Elements past Kr have def2's scalar-relativistic core potentials, and there is no other relativity, no spin–orbit coupling and no counterpoise correction. The second continuum is C-PCM, with 1.2 times the van der Waals radii (1.32 Å for H, and at least 2.4 Å for metals) and no surface tensions. The values in a vacuum are on the same structures. There most ions with two or more negative charges don't bind their last electrons, which only the basis holds in. CCSD(T) is a composite estimate of its basis limit in a vacuum, with ωB97M-V's solvation energy added: Hartree–Fock in quadruple zeta, MP2's correlation extrapolated from triple and quadruple zeta (both by PySCF), and Psi4's DLPNO-CCSD(T) less its local MP2 in triple zeta, with its normal cut-offs, but for a tight one on pairs and looser ones on triples. The bases are jun-cc-pV(n+d)Z for H, B to F and Al to Cl, cc-pwCVnZ for the d block, and aug-cc-pwCVnZ less its highest diffuse shell for the heavier p block, with core potentials from Cu on. The d block's outer cores and the heavier p block's d shells are correlated, and other cores are frozen. On 14 small reactions of ours, the local approximation was 0.014 eV (0.6% of their mean size) from canonical CCSD(T) on average, and at most 0.04 eV (3%), and bound every complex a little too weakly.", "charges_and_bond_orders": "Charges, Wiberg's bond orders (both in intrinsic atomic orbitals) and frontier levels are ωB97M-V's in SMD. Atoms are numbered by their lines in that point's own structure, and angles are in degrees.", "free_energies": "A free energy adds to each method's energy the zero-point and thermal terms of a rigid rotor and harmonic oscillator, with Grimme's free-rotor entropy for soft modes, at 1 mol/L. Each state is the lowest arrangement that was found for it, with no symmetry number or entropy of conformers, so values are for one bond. Changes of conformer and of hydrogen bonds, the moves of protons away from an intermediate's centre or within the reactants' and products' complexes, and a metal's uptake of water are all taken to be fast.", "barriers_and_rates": "The barrier is the largest rise in free energy along the path, from the separate reactants, their complex, or any intermediate that is reached before that rise's top. B3LYP-D4, with estimated thermal terms, judges which minima off the path are so reached. But where such a minimum seemed deep enough to raise the barrier, and its way in lay within about 30 kJ/mol of that top, ωB97M-V at 25 °C settles it for all methods. Every method's barrier is along the path that is lowest by ωB97M-V, which needn't be its own lowest. Rates are Eyring's, with no tunnelling or recrossing. The continuum is that of pure water at 25 °C at every temperature, which is a rough stand-in for a hot or concentrated bath, and its own entropy is counted in the energy. Bringing molecules together costs a gas's entropy here, so a barrier from the separate reactants probably grows too fast with temperature, by roughly 15 kJ/mol in 100 K, and these rates give no reliable activation energy."}, "known_errors": "These calculations missed their check against measurements, in every method. On 31 measured rates of molecules in water, ωB97M-V's barriers are 13 kJ/mol (17%) off on average, which is over a hundredfold in rate. It orders 49 of 53 clearly different pairs of molecules' rates rightly, but its differences are about as far off as the measured ones are large. Against 19 etch rates of Si, Ge and their compounds, each taken as one site's barrier, it's 27 kJ/mol (30%) off, and orders only 16 of 21 clear pairs rightly, so it doesn't predict selectivities. Its 22 activation energies are 30 kJ/mol (51%) too low on average. No molecule tested an oxidation, fluoride's attack on Si, or any bond of Si or Ge but Si–O, and nothing tested HfO₂, ZrO₂, a low-k film or any III–V compound but AlN. For Si–O bonds, ωB97M-V's barriers are 13 kJ/mol (19%) too high on average for four methylsiloxanes with H₃O⁺ and OH⁻, but 30 (30%) too low against six etch rates of silica. H₃O⁺ has to stay beside the bond, and one of its own few waters attacks, so its barrier is probably higher than in a bath. Water's own path also runs in such a bath, so a barrier above water's doesn't mean that this etchant slows the step. In our own tests, three new searches in place of the one, with an earlier and less thorough way of following them up, moved 102 barriers by 4 kJ/mol (6%) on average, 13 of them by over 10, and by at most 26. Converging and vibrating the structures again in a triple-zeta basis on every atom moved 21 smaller cases' barriers by 1.2 kJ/mol (1.4%) on average, and by at most 4. The forces leave out the grid's response. Adding it, on a finer grid, moved 34 structures' free energies by 0.3 kJ/mol on average (0.4% of a typical barrier), and by at most 3.", "separate_reactants": {"about": "The zero of every level is the cluster alone at 1 mol/L, and the etchant together with its waters at 1 mol/L, each in the continuum.", "cluster": {"centre": "Si2", "centre's_charge": 1.74, "centre's_neighbours": [{"atoms": "Si2–O5", "group": "OH, which leaves", "length_ang": 1.668, "bond_order": 0.74, "charge": -0.92, "hydrogen_bonds_accepted": 0}, {"atoms": "Si2–C1", "group": "CH₃", "length_ang": 1.849, "bond_order": 0.83, "charge": -0.93, "angle_from_the_leaving_atom": 106}, {"atoms": "Si2–C3", "group": "CH₃", "length_ang": 1.857, "bond_order": 0.8, "charge": -0.94, "angle_from_the_leaving_atom": 110}, {"atoms": "Si2–O4", "group": "OH", "length_ang": 1.668, "bond_order": 0.74, "charge": -0.92, "hydrogen_bonds_accepted": 0, "angle_from_the_leaving_atom": 110}], "highest_filled_eV": -10.526, "lowest_empty_eV": 0.818}, "etchant_with_its_waters": {"molecules": "H₃O⁺ + 3 H₂O", "highest_filled_eV": -12.24, "imaginary_modes_counted_as_real_per_cm": ["30i"]}}, "mechanism": "associative: the centre takes a new group, and the bond breaks afterwards", "lowest_path_found": [{"point": "the reactants' complex", "molecules": "SiC₂H₈O₂ + H₃O⁺ + 3 H₂O", "energy_without_thermal_terms_by_ωB97M-V_kJ_per_mol": -37.9, "centre": "Si2", "centre's_charge": 1.74, "centre's_neighbours": [{"atoms": "Si2–O5", "group": "OH, which leaves", "length_ang": 1.657, "bond_order": 0.76, "charge": -0.89, "hydrogen_bonds_accepted": 1}, {"atoms": "Si2–C1", "group": "CH₃", "length_ang": 1.852, "bond_order": 0.82, "charge": -0.93, "angle_from_the_leaving_atom": 112}, {"atoms": "Si2–C3", "group": "CH₃", "length_ang": 1.848, "bond_order": 0.82, "charge": -0.93, "angle_from_the_leaving_atom": 108}, {"atoms": "Si2–O4", "group": "OH", "length_ang": 1.689, "bond_order": 0.67, "charge": -0.86, "hydrogen_bonds_accepted": 1, "angle_from_the_leaving_atom": 104}]}, {"point": "saddle 1", "what": "Between the two ends of its descents, Si2–O7 forms and H17 moves from O6 to O5.", "unstable_mode_per_cm": "107i", "that_mode_mostly_changes": ["Si2–O7"], "free_energy_at_25_C_kJ_per_mol": {"ωB97M-V": 72.5, "PBE0-D3(BJ)": 74.6, "r²SCAN-D4": 72.7, "LC-ωPBE-D3(BJ)": 76.8, "CCSD(T)": 77.9, "ωB97M-V in C-PCM": 70.7}, "energy_without_thermal_terms_by_ωB97M-V_kJ_per_mol": 8.7, "note": "By ωB97M-V, with the thermal terms, it lies under a neighbouring minimum, and so is no barrier from that side.", "centre": "Si2", "centre's_charge": 1.69, "centre's_neighbours": [{"atoms": "Si2–O5", "group": "OH₂, which leaves", "length_ang": 1.809, "bond_order": 0.5, "charge": -0.71, "hydrogen_bonds_accepted": 0}, {"atoms": "Si2–C1", "group": "CH₃", "length_ang": 1.855, "bond_order": 0.84, "charge": -0.91, "angle_from_the_leaving_atom": 97}, {"atoms": "Si2–C3", "group": "CH₃", "length_ang": 1.853, "bond_order": 0.85, "charge": -0.91, "angle_from_the_leaving_atom": 98}, {"atoms": "Si2–O4", "group": "OH", "length_ang": 1.668, "bond_order": 0.73, "charge": -0.87, "hydrogen_bonds_accepted": 1, "angle_from_the_leaving_atom": 95}, {"atoms": "Si2–O7", "group": "OH₂", "length_ang": 2.38, "bond_order": 0.18, "charge": -0.75, "hydrogen_bonds_accepted": 0, "angle_from_the_leaving_atom": 176}], "other_changing_bonds": [{"atoms": "O5–H17", "length_ang": 1.079, "bond_order": 0.56}, {"atoms": "O6–H17", "length_ang": 1.396, "bond_order": 0.27}]}, {"point": "intermediate 1", "what": "an adduct", "molecules": "SiC₂H₁₁O₃⁺ + 3 H₂O", "free_energy_at_25_C_kJ_per_mol": {"ωB97M-V": 73.8, "PBE0-D3(BJ)": 78.4, "r²SCAN-D4": 75.0, "LC-ωPBE-D3(BJ)": 80.4, "CCSD(T)": 79.8, "ωB97M-V in C-PCM": 71.5}, "energy_without_thermal_terms_by_ωB97M-V_kJ_per_mol": -2.0, "centre": "Si2", "centre's_charge": 1.66, "centre's_neighbours": [{"atoms": "Si2–O5", "group": "OH₂, which leaves", "length_ang": 1.923, "bond_order": 0.4, "charge": -0.69, "hydrogen_bonds_accepted": 0}, {"atoms": "Si2–C1", "group": "CH₃", "length_ang": 1.861, "bond_order": 0.84, "charge": -0.91, "angle_from_the_leaving_atom": 91}, {"atoms": "Si2–C3", "group": "CH₃", "length_ang": 1.853, "bond_order": 0.85, "charge": -0.91, "angle_from_the_leaving_atom": 96}, {"atoms": "Si2–O4", "group": "OH", "length_ang": 1.682, "bond_order": 0.72, "charge": -0.87, "hydrogen_bonds_accepted": 1, "angle_from_the_leaving_atom": 87}, {"atoms": "Si2–O6", "group": "OH₂", "length_ang": 2.042, "bond_order": 0.33, "charge": -0.71, "hydrogen_bonds_accepted": 0, "angle_from_the_leaving_atom": 171}]}, {"point": "saddle 2", "what": "Between the two ends of its descents, Si2–O5 breaks and H19 moves from O4 to O6.", "unstable_mode_per_cm": "105i", "that_mode_mostly_changes": ["Si2–O5"], "free_energy_at_25_C_kJ_per_mol": {"ωB97M-V": 71.3, "PBE0-D3(BJ)": 73.3, "r²SCAN-D4": 71.5, "LC-ωPBE-D3(BJ)": 75.5, "CCSD(T)": 76.8, "ωB97M-V in C-PCM": 69.2}, "energy_without_thermal_terms_by_ωB97M-V_kJ_per_mol": 8.7, "note": "By ωB97M-V, with the thermal terms, it lies under a neighbouring minimum, and so is no barrier from that side.", "centre": "Si2", "centre's_charge": 1.69, "centre's_neighbours": [{"atoms": "Si2–O5", "group": "OH₂, which leaves", "length_ang": 2.377, "bond_order": 0.18, "charge": -0.75, "hydrogen_bonds_accepted": 0}, {"atoms": "Si2–C1", "group": "CH₃", "length_ang": 1.853, "bond_order": 0.85, "charge": -0.91, "angle_from_the_leaving_atom": 84}, {"atoms": "Si2–C3", "group": "CH₃", "length_ang": 1.855, "bond_order": 0.84, "charge": -0.91, "angle_from_the_leaving_atom": 84}, {"atoms": "Si2–O4", "group": "OH₂", "length_ang": 1.81, "bond_order": 0.5, "charge": -0.71, "hydrogen_bonds_accepted": 0, "angle_from_the_leaving_atom": 176}, {"atoms": "Si2–O8", "group": "OH", "length_ang": 1.669, "bond_order": 0.73, "charge": -0.87, "hydrogen_bonds_accepted": 1, "angle_from_the_leaving_atom": 81}], "other_changing_bonds": [{"atoms": "O4–H19", "length_ang": 1.078, "bond_order": 0.56}, {"atoms": "O6–H19", "length_ang": 1.399, "bond_order": 0.27}]}, {"point": "the products' complex", "molecules": "SiC₂H₈O₂ + H₃O⁺ + 3 H₂O", "energy_without_thermal_terms_by_ωB97M-V_kJ_per_mol": -37.8, "centre": "Si2", "centre's_charge": 1.74, "centre's_neighbours": [{"atoms": "Si2–O5", "group": "OH₃, which leaves", "length_ang": 3.74, "bond_order": 0, "charge": -0.6, "hydrogen_bonds_accepted": 0}, {"atoms": "Si2–C1", "group": "CH₃", "length_ang": 1.848, "bond_order": 0.82, "charge": -0.93}, {"atoms": "Si2–C3", "group": "CH₃", "length_ang": 1.851, "bond_order": 0.82, "charge": -0.93}, {"atoms": "Si2–O4", "group": "OH", "length_ang": 1.688, "bond_order": 0.67, "charge": -0.86, "hydrogen_bonds_accepted": 1}, {"atoms": "Si2–O7", "group": "OH", "length_ang": 1.657, "bond_order": 0.76, "charge": -0.89, "hydrogen_bonds_accepted": 1}]}], "barrier": {"range_over_the_methods_kJ_per_mol": 8.9, "that_range_as_percent_of_ωB97M-V's_barrier": 12, "by_ωB97M-V_it_runs": "from the separate reactants to intermediate 1", "its_parts_by_ωB97M-V_kJ_per_mol": {"energy_in_a_vacuum": -58.3, "the_continuum": 56.3, "zero_point_energy": 19.7, "thermal_enthalpy": -3.3, "minus_T_times_entropy": 59.4}, "the_same_rise_by_the_structures'_B3LYP-D4_kJ_per_mol": 85.9}, "rates": [{"barrier_by_ωB97M-V_kJ_per_mol": 73.8, "log10_of_the_rate_per_second_with_1_mol_per_L_of_etchant": {"ωB97M-V": -0.1, "PBE0-D3(BJ)": -0.9, "r²SCAN-D4": -0.3, "LC-ωPBE-D3(BJ)": -1.3, "CCSD(T)": -1.2, "ωB97M-V in C-PCM": 0.3}, "log10_of_the_dilute_rate_constant_from_the_separate_reactants_by_ωB97M-V_L_per_mol_s": -0.1}, {"celsius": 80, "barrier_by_ωB97M-V_kJ_per_mol": 84.5, "log10_of_the_rate_per_second_with_1_mol_per_L_of_etchant": {"ωB97M-V": 0.4, "PBE0-D3(BJ)": -0.3, "r²SCAN-D4": 0.2, "LC-ωPBE-D3(BJ)": -0.6, "CCSD(T)": -0.5, "ωB97M-V in C-PCM": 0.7}}, {"celsius": 160, "barrier_by_ωB97M-V_kJ_per_mol": 99.9, "log10_of_the_rate_per_second_with_1_mol_per_L_of_etchant": {"ωB97M-V": 0.9, "PBE0-D3(BJ)": 0.3, "r²SCAN-D4": 0.8, "LC-ωPBE-D3(BJ)": 0.1, "CCSD(T)": 0.2, "ωB97M-V in C-PCM": 1.2}}], "starts_in_the_search": 8756, "series": ["Si–OH, with OH or CH₃ on the centre, in which what changes is the number of CH₃ groups on the centre", "Si(CH₃)₂(OH)–OH with each etchant"], "structures_ang": {"the separate cluster": ["C 1.542 0.029 0.908", "Si 0.007 0.351 -0.070", "C -1.054 -1.139 -0.388", "O 0.514 1.004 -1.518", "O -0.861 1.484 0.795", "H 1.293 -0.378 1.901", "H 2.119 0.958 1.053", "H 2.187 -0.698 0.390", "H -1.390 -1.589 0.561", "H -0.496 -1.903 -0.954", "H -1.950 -0.868 -0.972", "H -0.137 1.092 -2.231", "H -1.775 1.659 0.525"], "the reactants' complex": ["C -1.558 1.808 1.424", "Si -0.924 0.086 1.179", "C -1.301 -1.077 2.565", "O -1.549 -0.523 -0.267", "O 0.715 0.063 0.934", "O 1.690 1.897 -0.844", "O 1.001 0.539 -3.141", "O 1.814 -2.136 -0.294", "O 0.040 -1.546 -2.046", "H -1.258 2.461 0.588", "H -2.659 1.810 1.483", "H -1.166 2.240 2.360", "H -2.391 -1.191 2.686", "H -0.870 -2.072 2.371", "H -0.890 -0.698 3.515", "H -2.509 -0.542 -0.402", "H 1.507 -1.416 0.310", "H 1.248 2.759 -0.767", "H 2.636 2.091 -0.739", "H 1.094 0.749 0.329", "H 1.313 1.081 -2.376", "H 1.788 0.374 -3.685", "H 1.667 -2.966 0.187", "H 0.776 -1.893 -1.417", "H 0.444 -0.728 -2.539", "H -0.660 -1.168 -1.415"], "saddle 1": ["C 0.912 0.435 1.159", "Si -0.177 0.188 -0.323", "C 0.005 1.188 -1.873", "O -0.918 -1.299 -0.472", "O -1.644 1.015 0.335", "O -2.571 0.236 2.492", "O 1.672 -1.047 -1.171", "O 3.461 0.723 -2.203", "O -2.134 -2.315 1.825", "H 0.410 1.029 1.937", "H 1.835 0.959 0.866", "H 1.199 -0.535 1.591", "H -0.971 1.587 -2.191", "H 0.676 2.043 -1.688", "H 0.423 0.595 -2.699", "H -0.394 -1.975 -0.927", "H -2.046 0.721 1.292", "H -2.015 0.495 3.245", "H -2.463 -0.752 2.391", "H -2.388 1.174 -0.273", "H 2.366 -0.432 -1.526", "H 2.124 -1.573 -0.492", "H 3.033 1.594 -2.176", "H 4.274 0.834 -1.684", "H -1.735 -2.069 0.960", "H -2.933 -2.819 1.606"], "intermediate 1": ["C -1.644 -0.028 0.102", "Si -0.126 -0.776 -0.674", "C -0.231 -2.291 -1.735", "O 1.399 -0.163 -0.319", "O -0.200 0.484 -2.126", "O 0.158 -1.923 0.991", "O -0.182 2.883 -1.147", "O 1.030 2.057 1.266", "O 0.401 -0.187 2.972", "H -1.362 0.647 0.925", "H -2.243 0.542 -0.621", "H -2.274 -0.823 0.529", "H -0.613 -2.062 -2.741", "H 0.766 -2.749 -1.838", "H -0.896 -3.038 -1.273", "H 1.960 -0.726 0.236", "H 0.508 0.414 -2.790", "H -0.208 1.456 -1.804", "H -0.527 -2.584 1.186", "H 0.248 -1.343 1.812", "H 0.178 2.769 -0.236", "H -1.077 3.236 -1.029", "H 1.359 1.333 0.684", "H 1.815 2.570 1.513", "H 1.133 -0.363 3.584", "H 0.629 0.663 2.535"], "saddle 2": ["C -1.717 -1.167 0.747", "Si -0.154 -0.365 0.157", "C 0.340 1.352 0.655", "O 1.009 -1.250 1.225", "O -1.580 0.747 -1.386", "O 3.415 -0.701 1.043", "O -3.828 1.558 -0.093", "O 0.500 -0.955 -1.260", "O 3.245 -0.586 -1.622", "H -1.504 -2.151 1.196", "H -2.437 -1.307 -0.071", "H -2.191 -0.539 1.519", "H -0.540 1.916 1.001", "H 0.770 1.892 -0.203", "H 1.084 1.340 1.466", "H 0.926 -2.218 1.283", "H -1.186 1.549 -1.763", "H 3.623 0.157 1.448", "H 2.058 -1.003 1.192", "H 3.502 -0.573 0.056", "H -4.648 1.440 -0.599", "H -2.418 1.052 -0.952", "H -0.002 -0.746 -2.063", "H -3.933 0.980 0.680", "H 2.266 -0.695 -1.613", "H 3.401 0.273 -2.044"], "the products' complex": ["C 2.507 0.463 1.695", "Si 1.448 0.354 0.184", "C 2.382 0.394 -1.415", "O 0.312 1.603 0.185", "O -2.161 1.119 0.796", "O -3.037 0.174 -1.397", "O 0.518 -1.010 0.321", "O -1.555 -0.989 2.125", "O -1.020 -1.647 -1.852", "H 1.894 0.413 2.609", "H 3.065 1.414 1.706", "H 3.238 -0.361 1.719", "H 2.913 1.354 -1.529", "H 3.129 -0.415 -1.449", "H 1.700 0.274 -2.272", "H 0.600 2.517 0.036", "H -1.218 1.407 0.553", "H -2.574 0.749 -0.081", "H -2.380 -0.530 -1.621", "H -3.893 -0.277 -1.324", "H -0.724 -1.119 1.605", "H -0.010 -1.283 -0.471", "H -2.020 0.307 1.411", "H -1.272 -0.840 3.041", "H -1.290 -2.579 -1.885", "H -0.555 -1.491 -2.690"]}, "run_times": ["search by a learned potential (OrbMol-v2) plus a model of solvation (26 atoms): 863 s on 32 vCPUs (Intel Xeon).", "convergence of saddles, with the descents to their ends, by B3LYP-D4 in C-PCM water, in PySCF, 2 runs (26 atoms): 522 to 534 s each on 8 vCPUs (AMD EPYC).", "relaxation of the lowest candidates by B3LYP-D4 in C-PCM water, in PySCF, 3 runs (26 atoms): 221 to 374 s each on 8 vCPUs (AMD EPYC, Intel Xeon).", "vibrations by B3LYP-D4 in C-PCM water, in PySCF, 5 runs (26 atoms): 447 to 580 s each on 16 vCPUs (AMD EPYC, Intel Xeon).", "search by a learned potential (OrbMol-v2) plus a model of solvation, 2 runs (13 atoms): 90 to 310 s each on 16 vCPUs (AMD EPYC).", "relaxation of the lowest candidates by B3LYP-D4 in C-PCM water, in PySCF, 3 runs (3 to 13 atoms): 17 to 119 s each on 4 vCPUs (AMD EPYC).", "vibrations by B3LYP-D4 in C-PCM water, in PySCF, 3 runs (3 to 13 atoms): 7 to 189 s each on 4 vCPUs (AMD EPYC, Intel Xeon).", "search by a learned potential (OrbMol-v2) plus a model of solvation (3 atoms): 10 s on 4 vCPUs (AMD EPYC).", "def2-TZVPD single points in PySCF, in four functionals in SMD water, and in ωB97M-V also in C-PCM and a vacuum, 8 runs (3 to 26 atoms): 18 to 710 s each on 4 vCPUs (AMD EPYC)."]}